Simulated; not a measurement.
{"series": "Mo clusters on bare α-MoO₃(010)", "what_changes": "the number of atoms", "about": "These values are gathered from the members' own records, and the series may have further members that aren't given here. A pair of members is compared in the methods that have both. The methods disagree on it if two put it in opposite orders, each by more than any stated margin, and it's otherwise too close to tell if one is within that margin. Signs are counted likewise. A percentage is null where the mean size is within the margin. Agreement between methods doesn't show that they're right.", "quantities": [{"quantity": "heaped less flat, for the whole cluster (positive if flat is lower), in eV", "methods_and_checks": ["Slab DFT in our DFT code, on the lowest flat and heaped clusters that a search with learned potentials and DFT found. Each semilocal method relaxed those, and any hybrid's or VASP's values are single points. A positive binding is a gain. One that breaks or much stretches a bond of the slab counts as reacted, and is used only where no other was found, or where most clusters react. A cluster is heaped if an atom sits on top of others, or stands over 1.2 Å above one and clearly further from the slab, so an upright one counts. Any other is called flat, and can be tilted, puckered or even three-dimensional. Either may be a saddle. This method missed our own marks against measurements. In r²SCAN+rVV10, dimers' binding on metals had a median error of 47% (0.09 eV; always guessing the measured median gives 34%), too strong in 6 of 14, with the right sign in 10 of 11 changes over 0.1 eV. Lone atoms' binding, nearly all on metals, had a median error of 26% (0.53 eV; always guessing the measured median gives 15%), too strong in 21 of 26, with the right sign in 48 of 62 changes over 0.1 eV. Whether the flat cluster of six is the lower gave the observed wetting in 50 of 59 pairs, and wrongly said 'wets' in 9 and 'does not wet' in 0, while guessing that metals alone are wetted gets 50. No nitride, silica or passivated face was among these. The search can miss a form's lowest cluster, and the slab, its mesh or a sheet's cell can be too small. A search of twice the effort from another seed, on 25 random pairs whose surface mostly stays intact, ended over 0.1 eV lower for 8 of 129 structures and as much higher for 1 (by at most 1.2 eV, or 11% of that one's binding against free atoms). It found 6 forms that the first hadn't, and missed 3. With a denser mesh (and a metal one layer thicker) or a wider sheet, the binding per atom of 12 clusters of four against free atoms moved by at most 0.09 eV (2%). Heaped less flat moved by at most 0.11 eV (10% of its mean size), but for one case whose new search missed the lowest heap, by 2.0 eV."], "members": [{"member": "2 atoms", "note": "Its heaped form reaches 1.5 Å deeper than the flat one, into the surface or a hollow of it, and so isn't a mound on top. Its own record lists doubts.", "r²SCAN+rVV10": 0.61, "PBEsol": 0.62, "rev-vdW-DF2": 0.58, "HSE06+D3(BJ)": -0.09}, {"member": "3 atoms", "note": "Its heaped form reaches 2.0 Å deeper than the flat one, into the surface or a hollow of it, and so isn't a mound on top. Its own record lists doubts.", "r²SCAN+rVV10": -0.32, "PBEsol": -0.32, "rev-vdW-DF2": 0.01}, {"member": "4 atoms", "note": "Its flat form's atoms differ in height by 2.4 Å, so that form isn't a level layer. Its own record lists doubts.", "r²SCAN+rVV10": -0.85, "PBEsol": -0.82, "rev-vdW-DF2": -0.92, "HSE06+D3(BJ)": -1.1}, {"member": "5 atoms", "note": "Its heaped form reaches 1.3 Å deeper than the flat one, into the surface or a hollow of it, and so isn't a mound on top. Its own record lists doubts.", "r²SCAN+rVV10": -0.35, "PBEsol": -0.6, "rev-vdW-DF2": -0.6}, {"member": "6 atoms", "note": "Its heaped form reaches 1.3 Å deeper than the flat one, into the surface or a hollow of it, and so isn't a mound on top. In HSE06+D3(BJ) a structure is from another search. Its own record lists doubts.", "r²SCAN+rVV10": -0.59, "PBEsol": -0.58, "rev-vdW-DF2": -0.36, "HSE06+D3(BJ)": -0.91}], "agreement": {"margin": 0.05, "all methods": {"on_each_member's_sign": {"agree": 3, "disagree": 1, "too_close_to_tell": 1}, "on_each_pair's_order": {"agree": 8, "disagree": 1, "too_close_to_tell": 1}}, "PBEsol against r²SCAN+rVV10": {"on_each_member's_sign": {"agree": 5, "disagree": 0}, "on_each_pair's_order": {"agree": 8, "disagree": 0, "too_close_to_tell": 2}, "mean_difference": -0.04, "mean_absolute_difference_as_percent_of_the_mean_size": 11.0, "mean_absolute_difference_in_changes_between_members_as_percent_of_their_mean_size": 17.9}, "rev-vdW-DF2 against r²SCAN+rVV10": {"on_each_member's_sign": {"agree": 4, "disagree": 0, "too_close_to_tell": 1}, "on_each_pair's_order": {"agree": 8, "disagree": 1, "too_close_to_tell": 1}, "mean_difference": 0.042, "mean_absolute_difference_as_percent_of_the_mean_size": 33.5, "mean_absolute_difference_in_changes_between_members_as_percent_of_their_mean_size": 45.8}, "HSE06+D3(BJ) against r²SCAN+rVV10": {"on_each_member's_sign": {"agree": 2, "disagree": 1}, "on_each_pair's_order": {"agree": 3, "disagree": 0}, "mean_difference": -0.423, "mean_absolute_difference_as_percent_of_the_mean_size": 62.0, "mean_absolute_difference_in_changes_between_members_as_percent_of_their_mean_size": 30.8}}}, {"quantity": "binding of the last atom, against a lone adatom, in eV", "methods_and_checks": ["Slab DFT in our DFT code, on the lowest flat and heaped clusters that a search with learned potentials and DFT found. Each semilocal method relaxed those, and any hybrid's or VASP's values are single points. A positive binding is a gain. One that breaks or much stretches a bond of the slab counts as reacted, and is used only where no other was found, or where most clusters react. A cluster is heaped if an atom sits on top of others, or stands over 1.2 Å above one and clearly further from the slab, so an upright one counts. Any other is called flat, and can be tilted, puckered or even three-dimensional. Either may be a saddle. This method missed our own marks against measurements. In r²SCAN+rVV10, dimers' binding on metals had a median error of 47% (0.09 eV; always guessing the measured median gives 34%), too strong in 6 of 14, with the right sign in 10 of 11 changes over 0.1 eV. Lone atoms' binding, nearly all on metals, had a median error of 26% (0.53 eV; always guessing the measured median gives 15%), too strong in 21 of 26, with the right sign in 48 of 62 changes over 0.1 eV. Whether the flat cluster of six is the lower gave the observed wetting in 50 of 59 pairs, and wrongly said 'wets' in 9 and 'does not wet' in 0, while guessing that metals alone are wetted gets 50. No nitride, silica or passivated face was among these. The search can miss a form's lowest cluster, and the slab, its mesh or a sheet's cell can be too small. A search of twice the effort from another seed, on 25 random pairs whose surface mostly stays intact, ended over 0.1 eV lower for 8 of 129 structures and as much higher for 1 (by at most 1.2 eV, or 11% of that one's binding against free atoms). It found 6 forms that the first hadn't, and missed 3. With a denser mesh (and a metal one layer thicker) or a wider sheet, the binding per atom of 12 clusters of four against free atoms moved by at most 0.09 eV (2%). Heaped less flat moved by at most 0.11 eV (10% of its mean size), but for one case whose new search missed the lowest heap, by 2.0 eV."], "members": [{"member": "2 atoms", "note": "Its heaped form reaches 1.5 Å deeper than the flat one, into the surface or a hollow of it, and so isn't a mound on top. Its own record lists doubts.", "r²SCAN+rVV10": 0.74, "PBEsol": 1.22, "rev-vdW-DF2": 1.24, "HSE06+D3(BJ)": 0.38}, {"member": "4 atoms", "note": "Its flat form's atoms differ in height by 2.4 Å, so that form isn't a level layer. Its own record lists doubts.", "r²SCAN+rVV10": -0.22, "PBEsol": 0.01, "rev-vdW-DF2": 0.26}, {"member": "5 atoms", "note": "Its heaped form reaches 1.3 Å deeper than the flat one, into the surface or a hollow of it, and so isn't a mound on top. Its own record lists doubts.", "r²SCAN+rVV10": -0.02, "PBEsol": 0.3, "rev-vdW-DF2": 0.33}, {"member": "6 atoms", "note": "Its heaped form reaches 1.3 Å deeper than the flat one, into the surface or a hollow of it, and so isn't a mound on top. In HSE06+D3(BJ) a structure is from another search. Its own record lists doubts.", "r²SCAN+rVV10": -0.39, "PBEsol": -0.26, "rev-vdW-DF2": -0.37}], "agreement": {"margin": 0.05, "all methods": {"on_each_member's_sign": {"agree": 2, "disagree": 1, "too_close_to_tell": 1}, "on_each_pair's_order": {"agree": 6, "disagree": 0}}, "PBEsol against r²SCAN+rVV10": {"on_each_member's_sign": {"agree": 2, "disagree": 0, "too_close_to_tell": 2}, "on_each_pair's_order": {"agree": 6, "disagree": 0}, "mean_difference": 0.29, "mean_absolute_difference_as_percent_of_the_mean_size": 84.7, "mean_absolute_difference_in_changes_between_members_as_percent_of_their_mean_size": 31.8}, "rev-vdW-DF2 against r²SCAN+rVV10": {"on_each_member's_sign": {"agree": 2, "disagree": 1, "too_close_to_tell": 1}, "on_each_pair's_order": {"agree": 6, "disagree": 0}, "mean_difference": 0.338, "mean_absolute_difference_as_percent_of_the_mean_size": 98.5, "mean_absolute_difference_in_changes_between_members_as_percent_of_their_mean_size": 43.7}}}, {"quantity": "energy per atom over the bulk metal, in eV", "methods_and_checks": ["Slab DFT in our DFT code, on the lowest flat and heaped clusters that a search with learned potentials and DFT found. Each semilocal method relaxed those, and any hybrid's or VASP's values are single points. A positive binding is a gain. One that breaks or much stretches a bond of the slab counts as reacted, and is used only where no other was found, or where most clusters react. A cluster is heaped if an atom sits on top of others, or stands over 1.2 Å above one and clearly further from the slab, so an upright one counts. Any other is called flat, and can be tilted, puckered or even three-dimensional. Either may be a saddle. This method missed our own marks against measurements. In r²SCAN+rVV10, dimers' binding on metals had a median error of 47% (0.09 eV; always guessing the measured median gives 34%), too strong in 6 of 14, with the right sign in 10 of 11 changes over 0.1 eV. Lone atoms' binding, nearly all on metals, had a median error of 26% (0.53 eV; always guessing the measured median gives 15%), too strong in 21 of 26, with the right sign in 48 of 62 changes over 0.1 eV. Whether the flat cluster of six is the lower gave the observed wetting in 50 of 59 pairs, and wrongly said 'wets' in 9 and 'does not wet' in 0, while guessing that metals alone are wetted gets 50. No nitride, silica or passivated face was among these. The search can miss a form's lowest cluster, and the slab, its mesh or a sheet's cell can be too small. A search of twice the effort from another seed, on 25 random pairs whose surface mostly stays intact, ended over 0.1 eV lower for 8 of 129 structures and as much higher for 1 (by at most 1.2 eV, or 11% of that one's binding against free atoms). It found 6 forms that the first hadn't, and missed 3. With a denser mesh (and a metal one layer thicker) or a wider sheet, the binding per atom of 12 clusters of four against free atoms moved by at most 0.09 eV (2%). Heaped less flat moved by at most 0.11 eV (10% of its mean size), but for one case whose new search missed the lowest heap, by 2.0 eV."], "members": [{"member": "2 atoms", "note": "Its heaped form reaches 1.5 Å deeper than the flat one, into the surface or a hollow of it, and so isn't a mound on top. Its own record lists doubts.", "r²SCAN+rVV10": 0.8, "PBEsol": 0.67, "rev-vdW-DF2": 0.71}, {"member": "3 atoms", "note": "Its heaped form reaches 2.0 Å deeper than the flat one, into the surface or a hollow of it, and so isn't a mound on top. Its own record lists doubts.", "r²SCAN+rVV10": 0.9, "PBEsol": 0.8, "rev-vdW-DF2": 0.95}, {"member": "4 atoms", "note": "Its flat form's atoms differ in height by 2.4 Å, so that form isn't a level layer. Its own record lists doubts.", "r²SCAN+rVV10": 1.02, "PBEsol": 0.92, "rev-vdW-DF2": 0.98}, {"member": "5 atoms", "note": "Its heaped form reaches 1.3 Å deeper than the flat one, into the surface or a hollow of it, and so isn't a mound on top. Its own record lists doubts.", "r²SCAN+rVV10": 1.05, "PBEsol": 0.93, "rev-vdW-DF2": 0.98}, {"member": "6 atoms", "note": "Its heaped form reaches 1.3 Å deeper than the flat one, into the surface or a hollow of it, and so isn't a mound on top. In HSE06+D3(BJ) a structure is from another search. Its own record lists doubts.", "r²SCAN+rVV10": 1.14, "PBEsol": 1.03, "rev-vdW-DF2": 1.1}], "agreement": {"margin": 0.04, "all methods": {"on_each_member's_sign": {"agree": 5, "disagree": 0}, "on_each_pair's_order": {"agree": 7, "disagree": 0, "too_close_to_tell": 3}}, "PBEsol against r²SCAN+rVV10": {"on_each_member's_sign": {"agree": 5, "disagree": 0}, "on_each_pair's_order": {"agree": 9, "disagree": 0, "too_close_to_tell": 1}, "mean_difference": -0.112, "mean_absolute_difference_as_percent_of_the_mean_size": 11.4, "mean_absolute_difference_in_changes_between_members_as_percent_of_their_mean_size": 9.6}, "rev-vdW-DF2 against r²SCAN+rVV10": {"on_each_member's_sign": {"agree": 5, "disagree": 0}, "on_each_pair's_order": {"agree": 7, "disagree": 0, "too_close_to_tell": 3}, "mean_difference": -0.038, "mean_absolute_difference_as_percent_of_the_mean_size": 5.9, "mean_absolute_difference_in_changes_between_members_as_percent_of_their_mean_size": 37.3}}}]}